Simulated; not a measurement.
{"property": "nucleation of a metal on a surface: a small cluster", "metal": "W", "atoms": 3, "substrate": "Si(100)-(2×1), with one F on each dimer atom", "series": ["W clusters on Si(100)-(2×1), with one F on each dimer atom, by the number of atoms", "Clusters of 3 atoms on Si(100)-(2×1), with one F on each dimer atom, by the metal", "Clusters of 3 W atoms, by the substrate"], "slab": "The slab was cut from the bulk crystal, with 7 atomic layers and an H-capped back. The lowest 2 layers and their H are held. Its cell has 80 atoms.", "method": "Plane-wave PAW DFT, with a dipole correction, a 2×2 k-mesh shifted off Γ and 0.03 eV of Gaussian smearing, from which the energies are extrapolated to none. r²SCAN+rVV10 (cutoff 570 eV) chose the structures. PBEsol (510 eV) and rev-vdW-DF2 (510 eV) relaxed those again wherever they give a value, with no wider search. All are on r²SCAN+rVV10's lattice. In the DFT code each final energy had a search for lower electronic states with collinear spins, which doesn't try every magnetic order. There is no spin–orbit, zero-point or thermal term, and no vibrations were calculated. The free atom is in each method's lowest state, which needn't be the real atom's.", "search": "The learned potentials PET-MAD-S v1.6.0 and PET-OMat-S v1.0.0 (with D3) and a third one relaxed 530 random, grown and altered starts, and any that split or came within 4.3 Å of its periodic image was dropped. r²SCAN+rVV10 at 450 eV on a 1×1 k-mesh shifted off Γ began to relax 9 of their low structures, and went on with 1, of which 1 had the full settings. A potential also chose some of the relaxations' steps, but every structure here ends on DFT's own forces (at most 0.06 eV/Å, or 0.08 in the other relaxed methods).", "definitions": "On the learned potentials most of this metal's clusters break bonds of this surface, so flat and heaped ones aren't compared. The energies are of the lowest structure that was met by relaxing clusters onto the surface, and include any reaction, so the binding against free atoms is only a lower bound. A positive binding is a gain.", "known_errors": "This method missed our own marks against measurements. In r²SCAN+rVV10, dimers' binding on metals had a median error of 47% (0.09 eV; always guessing the measured median gives 34%), too strong in 6 of 14, with the right sign in 10 of 11 changes over 0.1 eV. Lone atoms' binding, nearly all on metals, had a median error of 26% (0.53 eV; always guessing the measured median gives 15%), too strong in 21 of 26, with the right sign in 48 of 62 changes over 0.1 eV. Whether the flat cluster of six is the lower gave the observed wetting in 50 of 59 pairs, and wrongly said 'wets' in 9 and 'does not wet' in 0, while guessing that metals alone are wetted gets 50. No nitride, silica or passivated face was among these. A search of twice the effort from another seed, on 5 random pairs of this sort, ended over 0.1 eV lower for 3 of 10 structures and as much higher for 1 (by at most 0.6 eV, or 4% of that one's binding against free atoms).", "doubts": ["Some of these results are doubtful; see the notes after them."], "energies_eV": {"energy per atom over the bulk metal": {"r²SCAN+rVV10": 2.44, "PBEsol": 2.18, "rev-vdW-DF2": 2.3}, "binding per atom, against free atoms": {"r²SCAN+rVV10": 5.91, "PBEsol": 6.97, "rev-vdW-DF2": 6.43}}, "structures_in_r²SCAN+rVV10": {"surface_cell_ang": [[10.87, 0.0], [0.0, 10.87]], "lowest": {"shape": "planar", "distances_between_neighbours_ang": [2.53, 2.53, 3.27], "each_atom's_nearest_in_the_slab_ang": ["Si 2.45, Si 2.46, Si 2.50, Si 2.50, Si 2.60, Si 2.66", "Si 2.45, Si 2.46, Si 2.50, Si 2.50, Si 2.60, Si 2.66", "F 1.87"], "heights_over_the_clean_slab's_highest_atom_but_H_ang": [-1.52, -1.52, 0.4], "slab_bonds_parted": {"F–Si": 1, "Si–Si": 3}, "largest_move_of_a_slab_atom_but_H_ang": 2.51, "bader_charge_e": 1.23, "atoms'_Hirshfeld_moments_muB": [0.0, 0.0, 0.0], "moment_of_the_cell_muB": 0.0, "highest_filled_and_lowest_empty_level_on_the_mesh_from_the_vacuum_eV": [-6.17, -5.52], "binding_within_the_cluster_lifted_off_and_frozen_eV": 5.82, "binding_of_that_frozen_cluster_to_the_slab_eV": 11.92, "distance_to_its_periodic_image_ang": 8.9, "atoms_from_its_middle_ang": ["W -1.21 -1.10 -0.64", "W 1.10 1.21 -0.64", "W 0.11 -0.11 1.28"], "nearest_slab_atoms_ang": ["F 0.42 -0.42 3.10", "Si 1.47 -1.47 -0.23", "Si 1.98 3.46 -0.24", "Si -3.46 -1.98 -0.24", "Si -1.33 1.33 -0.07", "Si 2.85 -0.11 -1.76", "Si 0.11 -2.85 -1.76", "Si -2.25 0.54 -2.22", "Si -0.54 2.25 -2.22", "Si 1.37 1.27 -3.23", "Si -1.28 -1.37 -3.23", "Si 3.71 1.70 -0.46", "Si -1.70 -3.71 -0.46"]}}, "lone_adatom": {"in_r²SCAN+rVV10": {"each_atom's_nearest_in_the_slab_ang": ["F 1.85, F 1.89"], "heights_over_the_clean_slab's_highest_atom_but_H_ang": [-0.1], "slab_bonds_parted": {"F–Si": 2}, "largest_move_of_a_slab_atom_but_H_ang": 2.91, "atoms'_Hirshfeld_moments_muB": [1.4], "moment_of_the_cell_muB": 2.0, "highest_filled_and_lowest_empty_level_on_the_mesh_from_the_vacuum_eV": [-6.05, -5.19]}}, "free_atom's_unpaired_electrons": {"r²SCAN+rVV10": 6.0, "PBEsol": 6.0, "rev-vdW-DF2": 6.0, "HSE06+D3(BJ)": 6.0}, "bulk_metal_cohesive_energy_eV": {"r²SCAN+rVV10": 8.35, "PBEsol": 9.14, "rev-vdW-DF2": 8.73}, "clean_slab_in_r²SCAN+rVV10": {"band_edges_from_the_vacuum_on_a_2x2_mesh_through_Gamma_eV": [-6.68, -5.48]}, "other_runs": "Those of the lone adatom, the clean slab and the other references are in this pair's record of two atoms, and each smaller cluster's in its own.", "notes_on_the_results": {"doubts": ["An atom of the lowest cluster of 2 lies 1.4 Å below the slab's highest atom but H, and so in the surface or a hollow of it.", "An atom of the lowest cluster lies 1.5 Å below the slab's highest atom but H, and so in the surface or a hollow of it.", "Where a surface reacts, a wider search often finds a lower lone adatom, and this one has had none. So no binding of a lone adatom, or against one, is given.", "On the learned potentials, bonds of the slab parted under 100% of the clusters of four that were let down on it. Such structures are many, so a lower one may well have been missed, for the lone adatom too."]}, "run_times": ["relaxations with a learned potential, and not DFT, 2 runs (83 atoms): 12 to 19 s each on one shared H100.", "search for a cluster's structures on the learned potential PET-MAD-S v1.6.0 (83 atoms): 1,045 s on 8 vCPUs (Intel Xeon).", "search for a cluster's structures on the learned potential PET-OMat-S v1.0.0 (83 atoms): 1,050 s on 8 vCPUs (AMD EPYC).", "r²SCAN+rVV10 points of a first look at a cluster, in the DFT code, 6 runs (83 atoms): 144 to 272 s each on 8 vCPUs (AMD EPYC, AMD EPYC 9755, Intel Xeon).", "r²SCAN+rVV10 points of a first look at a cluster (first steps chosen on PET-MAD-S v1.6.0, corrected to them), in the DFT code (83 atoms): 184 s on 8 vCPUs (AMD EPYC).", "r²SCAN+rVV10 points of a first look at a cluster (first steps chosen on PET-OMat-S v1.0.0, corrected to them), in the DFT code, 2 runs (83 atoms): 209 to 375 s each on 8 vCPUs (AMD EPYC 9755, Intel Xeon).", "r²SCAN+rVV10 points that relax a cluster, in the DFT code (83 atoms): 22 s on 8 vCPUs (AMD EPYC 9755).", "r²SCAN+rVV10 points that relax a cluster, with the search for lower states, in the DFT code (83 atoms): 563 s on 16 vCPUs (AMD EPYC 9755).", "PBEsol points that relax a cluster, with the search for lower states, in the DFT code (83 atoms): 184 s on 16 vCPUs (AMD EPYC 9755).", "rev-vdW-DF2 points that relax a cluster, with the search for lower states, in the DFT code (83 atoms): 150 s on 16 vCPUs (Intel Xeon 6975P-C).", "r²SCAN+rVV10 single points of a cluster lifted off its slab, with the search for lower states, in the DFT code (3 atoms): 418 s on 8 vCPUs (AMD EPYC 9755)."]}